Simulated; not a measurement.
{"formula": "CaIrIn", "space_group": "Pnma", "property": "orbital make-up of the electronic states", "method": {"name": "r²SCAN, with Löwdin's projections of the states", "program": "our DFT code", "known_error": "In our tests on 61 crystals, our DFT code and VASP agreed within 0.05 eV on a centre and 1 point on a share nine times in ten, but another choice of orbitals often changes a share by 10 to 60% of itself, and typically moves a centre by 0.1 eV, or by 0.3 for an early metal's d and 0.7 for a metal's p."}, "notes": ["Our DFT code projects the states on free atoms' orbitals, made orthogonal by Löwdin's method, and our own script averages over energy, so counts and shares are approximate.", "A shell's centre is the mean energy of the middle 80% of its filled states, over all its element's atoms, and its marks are the means around their 10% and 90% points. Its count includes its share of the bonds, so a formally empty shell has one too.", "Energies are from the Fermi level, and states are counted down to −12 eV, or −17 for In 5s and In 5p. A shell may have gaps between its marks, so its centre is a mean and needn't be a level. Weight in a distant band can pull a mark far out, and the centre too.", "Densities of states are of both spins, and are converged to about 5%, except beside narrow peaks and in dips. Those at the Fermi level are averaged over about 0.1 eV, so beside a steep edge they take in its tail.", "The rest of the states lies in shells that aren't named, such as most elements' outer s, or in no orbital, as between the atoms. Most metals' empty p shells aren't projected on, so their neighbours' counts and shares take in part of that weight.", "The empty d shell of Ca is projected on for the shares, and not for the counts.", "The d shell of Ca is wide enough to take in part of the neighbours' states, so its weight at the Fermi level can be too high.", "These states are calculated without spin–orbit coupling, which would split In 5p and Ir 5d."], "values": {"filled_shells": {"Ir 5d": {"electrons_per_atom": 8.5, "centre_eV": -1.97, "lower_mark_eV": -3.2, "upper_mark_eV": -1.1}, "In 5s": {"electrons_per_atom": 1.3, "centre_eV": -5.92, "lower_mark_eV": -7.9, "upper_mark_eV": -2.0}, "In 5p": {"electrons_per_atom": 2.2, "centre_eV": -3.0, "lower_mark_eV": -5.6, "upper_mark_eV": -0.8}}, "states_at_the_fermi_level_per_eV_per_atom": 0.45, "mean_states_per_eV_per_atom_in_ranges_from_the_fermi_level": {"−1.5 to 0 eV": 0.6, "−0.3 to 0 eV": 0.37, "0 to 0.3 eV": 0.52, "0 to 1.5 eV": 0.52}, "shares_at_the_fermi_level_percent": {"Ir 5d": 34, "In 5p": 32, "Ca 3d": 16, "In 5s": 5, "the rest": 13}, "states_at_the_fermi_level_per_eV_per_atom_of_its_element": {"Ca 3d": 0.22, "Ir 5d": 0.46, "In 5s": 0.063, "In 5p": 0.44}}, "structure": {"cell": {"a": 7.298, "b": 4.342, "c": 8.257}, "sites": [["Ca", "4c", 0.0242, 0.25, 0.1759], ["Ir", "4c", 0.2768, 0.25, 0.8793], ["In", "4c", 0.1517, 0.25, 0.5687]], "relaxed_in": "r²SCAN", "starting_structure": "a guess, made by putting other elements into another crystal's structure, and relaxing or resizing it with learned potentials"}, "ground_state": {"method": "r²SCAN", "program": "our DFT code", "energy_above_hull_meV_per_atom": 39, "magnetic_order": "none"}, "notes_on_the_results": {"notes": ["Within 1.5 eV of the Fermi level the density of states, per eV and atom and averaged over about 0.1 eV, is highest (2.48) at the lower end of that range. Within 1.5 eV of the Fermi level it is lowest (0.27) at −0.50 eV."]}, "run_times": {"this_property": ["Our DFT code, r²SCAN single point with density of states, 2 runs (12 atoms, 200 k-points, 1,080-point k-mesh for the density of states): 25 to 26 s each on 16 vCPUs (AMD EPYC).", "Of these, the runs added for the analysis of the shells (methods run: r²SCAN) used 6.7 vCPU-minutes.", "Of these, the runs added for the analysis of the Fermi level (methods run: r²SCAN) used 6.9 vCPU-minutes.", "A calculation may also rest on runs that weren't added for it."]}}